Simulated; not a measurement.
{"formula": "CaPdAs2", "space_group": "Cmcm", "property": "orbital make-up of the electronic states", "method": {"name": "r²SCAN, with Löwdin's projections of the states", "program": "our DFT code", "known_error": "In our tests on 61 crystals, our DFT code and VASP agreed within 0.05 eV on a centre and 1 point on a share nine times in ten, but another choice of orbitals often changes a share by 10 to 60% of itself, and typically moves a centre by 0.1 eV, or by 0.3 for an early metal's d and 0.7 for a metal's p."}, "notes": ["Our DFT code projects the states on free atoms' orbitals, made orthogonal by Löwdin's method, and our own script averages over energy, so counts and shares are approximate.", "A shell's centre is the mean energy of the middle 80% of its filled states, over all its element's atoms, and its marks are the means around their 10% and 90% points. Its count includes its share of the bonds, so a formally empty shell has one too.", "Energies are from the Fermi level, and states are counted down to −12 eV, or −17 for As 4s and As 4p. A shell may have gaps between its marks, so its centre is a mean and needn't be a level. Weight in a distant band can pull a mark far out, and the centre too.", "Densities of states are of both spins, and are converged to about 5%, except beside narrow peaks and in dips. Those at the Fermi level are averaged over about 0.1 eV, so beside a steep edge they take in its tail.", "The rest of the states lies in shells that aren't named, such as most elements' outer s, or in no orbital, as between the atoms. Most metals' empty p shells aren't projected on, so their neighbours' counts and shares take in part of that weight.", "The empty d shell of Ca is projected on for the shares, and not for the counts.", "The d shell of Ca is wide enough to take in part of the neighbours' states, so its weight at the Fermi level can be too high."], "structure": {"cell": {"a": 4.282, "b": 16.763, "c": 4.647}, "sites": [["Ca", "4c", 0, 0.1053, 0.25], ["Pd", "4c", 0, 0.3214, 0.25], ["As", "4c", 0, 0.4681, 0.25], ["As", "4c", 0, 0.7429, 0.25]], "relaxed_in": "r²SCAN", "starting_structure": "a guess, made by putting other elements into another crystal's structure, and relaxing or resizing it with learned potentials"}, "values": {"filled_shells": {"Pd 4d": {"electrons_per_atom": 9.2, "centre_eV": -3.76, "lower_mark_eV": -5.4, "upper_mark_eV": -1.7}, "As 4s": {"electrons_per_atom": 1.8, "centre_eV": -11.16, "lower_mark_eV": -13.1, "upper_mark_eV": -4.4}, "As 4p": {"electrons_per_atom": 3.8, "centre_eV": -3.53, "lower_mark_eV": -6.5, "upper_mark_eV": -0.8}}, "states_at_the_fermi_level_per_eV_per_atom": 0.33, "mean_states_per_eV_per_atom_in_ranges_from_the_fermi_level": {"−1.5 to 0 eV": 0.44, "−0.3 to 0 eV": 0.34, "0 to 0.3 eV": 0.35, "0 to 1.5 eV": 0.31}, "shares_at_the_fermi_level_percent": {"As 4p": 56, "Pd 4d": 22, "Ca 3d": 12, "As 4s": 5, "the rest": 6}, "states_at_the_fermi_level_per_eV_per_atom_of_its_element": {"Ca 3d": 0.15, "Pd 4d": 0.29, "As 4s": 0.036, "As 4p": 0.37}}, "ground_state": {"method": "r²SCAN", "program": "our DFT code", "energy_above_hull_meV_per_atom": 70, "magnetic_order": "none"}, "notes_on_the_results": {"notes": ["Within 1.5 eV of the Fermi level the density of states, per eV and atom and averaged over about 0.1 eV, is highest (0.60) at −1.05 eV. Within 1.5 eV of the Fermi level it is lowest (0.24) at +1.30 eV."]}, "run_times": {"this_property": ["Our DFT code, r²SCAN single point with density of states, 2 runs (8 atoms, 648 k-points, 3,584-point k-mesh for the density of states): 34 to 42 s each on 16 vCPUs (AMD EPYC).", "Of these, the runs added for the analysis of the shells (methods run: r²SCAN) used 11 vCPU-minutes.", "Of these, the runs added for the analysis of the Fermi level (methods run: r²SCAN) used 9.1 vCPU-minutes.", "A calculation may also rest on runs that weren't added for it."]}}